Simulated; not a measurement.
{"material": "P6₃mc CuI(11-20) on P-42₁m AgYTe₂(001)", "family": "junctions of semiconductors and insulators", "design": {"substrate": "AgYTe2", "film": "CuI P6_3mc", "fit": 1}, "method": "One abrupt interface between two stoichiometric slabs in vacuum, at 0 K, with the film strained to the substrate. Indices are on the axes of each space group's standard setting. Each crystal was relaxed beforehand in r²SCAN+rVV10 in VASP. The learned potential PET-MAD ranked its faces and endings, and with D3 chose the arrangement, and but for magnetic metals and some other magnets set the film's thinning and inner displacements and each slab's far face, which DFT holds as they are. r²SCAN+rVV10 in our DFT code (PAW, 480 eV, dipole correction) relaxed up to 6 Å on each side of the interface, and the same atoms of each slab alone, for up to three pairs of endings. The values are those of the pair with the highest work of separation less the cost of its two cuts, which is the potential's less what the bare slabs gain in DFT. Band edges are those of the unstrained bulk crystals in HSE06, plus any spin–orbit shift from r²SCAN in VASP, lined up by the atoms' potentials in each slab's middle, and followed to the interface along any field there.", "check_against_measurements": {"summary": "The valence offsets were compared with published measurements on 103 pairs, whatever face was measured, and the conduction offsets on 40, many of them derived from measured gaps. They were 0.91 and 0.93 eV off (root mean square). Half of the valence offsets were within 0.38 eV, but 19 missed by over 1 eV, and the worst by 3.9 eV. Sorted afterwards, those with a face that is said to be made neutral by a partly filled plane, or with a warning of a field, did no better than predicting no change, and those with a gap of over 6 eV were about 1.2 eV off. The work and the dipole are unchecked. About a fifth of the library was added after this comparison: most of its magnets, ordered alloys and semimetals, every crystal of over 24 atoms, and those with Pr, Nd or a noble gas.", "properties": {"valence offset": {"bar": "missed, with a mean error in a change of 0.92 eV, against a bar of 0.35 and 1.76 for predicting no change", "least_change_taken_as_resolved": "0.95 eV"}, "conduction offset": {"bar": "missed, with a mean error in a change of 0.70 eV, against a bar of 0.35 and 1.42 for predicting no change", "least_change_taken_as_resolved": "0.95 eV"}}}, "warnings": ["Nothing tests how far the two crystals would react in time, or whether this interface could be grown. Other faces, endings or oxygen contents can give very different values."], "caution": "Some of these results are doubtful; see the notes after them.", "substrate": {"formula": "AgYTe2", "space_group": "P-42_1m", "lattice_lengths_A": [7.124, 7.124, 4.634], "face": "(001)", "cells_in_the_ending": 1, "outer_planes_before_relaxing": "Te₂, Y at 0.4 Å, Ag₂ at 1.3 Å, Y at 2.3 Å", "on_the_relaxed_bare_face": "each element's outermost atom lies at a depth of 0.0 Å for Te, 0.9 Å for Y and 1.4 Å for Ag", "hse06_gap_eV": 1.44, "r2scan_rvv10_gap_without_spin_orbit_coupling_eV": 1.08, "spin_orbit_coupling_included": true, "bare_ionisation_energy_eV": 5.09, "bare_electron_affinity_eV": 3.65}, "film": {"formula": "CuI", "space_group": "P6_3mc", "lattice_lengths_A": [4.216, 4.216, 6.964], "face": "(11-20)", "cells_in_the_ending": 1, "outer_planes_before_relaxing": "Cu₂I₂, Cu₂I₂ at 2.1 Å", "on_the_relaxed_bare_face": "each element's outermost atom lies at a depth of 0.0 Å for I and 1.2 Å for Cu", "note": "The lattice lengths are the unstrained crystal's, and the bare levels the strained film's.", "hse06_gap_eV": 2.59, "r2scan_rvv10_gap_without_spin_orbit_coupling_eV": 1.72, "spin_orbit_coupling_included": true, "bare_ionisation_energy_eV": 5.37, "bare_electron_affinity_eV": 2.78}, "fit": "1 cell of CuI(11-20) on 1 of AgYTe₂(001), with [1-100] along [100], in 50.8 Å² and 76 atoms; the film is strained by +2.3% and −2.4% in the plane and +0.5% along its normal", "values": {"valence_offset_eV": -0.36, "conduction_offset_eV": 0.8, "work_of_separation_J_per_m2": 0.67, "shortest_distance_across_A": 2.53, "interface_dipole_eV": -0.08, "alignment": "straddling (type I), with the lower conduction edge in AgYTe₂ and the higher valence edge in AgYTe₂"}, "standard_errors": {}, "definitions": {"valence_offset_eV": "The film's valence edge less the substrate's.", "conduction_offset_eV": "The film's conduction edge less the substrate's.", "work_of_separation_J_per_m2": "The energy to part the interface into two relaxed slabs, with the film still strained.", "shortest_distance_across_A": "The shortest distance between an atom of the substrate and one of the film.", "interface_dipole_eV": "How far joining raises the film's levels against the substrate's, from where a common vacuum level puts them."}, "search": ["the learned potential PET-MAD, with D3's dispersion, relaxed 32 placings, and has a work of separation of 0.64 J/m² for this one", "AgYTe₂ ends, before relaxing and in one cell of its face, in Te₂, Y at 0.4 Å, Ag₂ at 1.3 Å, Y at 2.3 Å", "CuI ends, before relaxing and in one cell of its face, in Cu₂I₂, Cu₂I₂ at 2.1 Å"], "other_endings": [], "bonding": "shortest distance across 2.53 Å (Cu–Te, the film's atom first); contacts within 1.17 times their covalent radii and 0.7 Å of both atoms' shortest: Cu–Te 3.9 per nm² at 2.53–2.57 Å, Cu–Y 2.0 per nm² at 3.06 Å, I–Y 3.9 per nm² at 3.32 Å", "structure": {"cell_A": [[7.124, 0.0, 0.0], [0.0, 7.124, 0.0], [0.0, 0.0, 53.76]], "symbols": "Te Te Y Ag Ag Y Te Te Te Te Y Ag Ag Y Te Te Te Te Y Ag Ag Y Te Te Te Te Y Ag Ag Y Te Te Te Te Y Ag Ag Y Te Te Cu Cu I I Cu Cu I I Cu Cu I I Cu Cu I I Cu Cu I I Cu Cu I I Cu Cu I I Cu Cu I I Cu Cu I I", "substrate_atoms": 40, "positions_from_the_learned_potential_A": [[2.02, 1.55, 6.73], [5.11, 5.59, 6.73], [7.12, 3.57, 7.59], [0.0, 0.0, 8.09], [3.56, 3.57, 8.08], [3.56, 0.0, 8.89], [1.51, 5.08, 9.56], [5.61, 2.05, 9.56], [2.12, 1.44, 11.43], [5.0, 5.68, 11.43], [0.0, 3.56, 11.81], [0.0, 0.0, 12.75], [3.56, 3.56, 12.75], [3.56, 0.0, 13.69], [1.44, 5.0, 14.07], [5.68, 2.12, 14.07], [2.12, 1.44, 16.06], [5.0, 5.68, 16.06], [0.0, 3.56, 16.45], [0.0, 0.0, 17.38], [3.56, 3.56, 17.38], [3.56, 0.0, 18.32], [1.44, 5.0, 18.71], [5.68, 2.12, 18.71], [2.12, 1.44, 20.69], [5.0, 5.68, 20.69], [0.0, 3.56, 21.08], [0.0, 0.0, 22.02], [3.56, 3.56, 22.02], [3.56, 0.0, 22.95], [1.44, 5.0, 23.33], [5.68, 2.11, 23.33], [2.11, 1.43, 25.3], [5.0, 5.64, 25.28], [0.01, 3.56, 25.71], [0.05, 7.0, 26.58], [3.59, 3.52, 26.64], [3.56, 7.08, 27.5], [1.43, 4.97, 27.97], [5.73, 1.99, 27.86], [4.02, 2.75, 45.82], [2.98, 6.32, 45.86], [4.72, 4.9, 47.03], [2.29, 1.35, 47.03], [1.49, 2.58, 44.96], [5.51, 6.14, 44.97], [0.99, 5.1, 44.79], [6.02, 1.53, 44.79], [4.69, 2.61, 42.89], [2.3, 6.17, 42.87], [4.68, 5.19, 42.69], [2.31, 1.63, 42.68], [1.13, 2.68, 40.63], [5.85, 6.24, 40.63], [1.14, 5.27, 40.63], [5.85, 1.71, 40.63], [4.69, 2.68, 38.51], [2.29, 6.24, 38.51], [4.7, 5.27, 38.51], [2.28, 1.71, 38.51], [1.13, 2.68, 36.39], [5.85, 6.24, 36.39], [1.14, 5.27, 36.39], [5.85, 1.71, 36.39], [4.69, 2.69, 34.29], [2.31, 6.24, 34.3], [4.71, 5.28, 34.27], [2.28, 1.7, 34.28], [1.1, 2.64, 32.18], [5.87, 6.29, 32.18], [1.13, 5.24, 32.21], [5.79, 1.75, 32.14], [4.58, 2.7, 30.0], [2.3, 6.1, 30.1], [4.8, 5.35, 30.01], [2.19, 1.59, 30.01]], "relaxed_positions_A": [[2.02, 1.55, 6.73], [5.11, 5.59, 6.73], [7.12, 3.57, 7.59], [0.0, 0.0, 8.09], [3.56, 3.57, 8.08], [3.56, 0.0, 8.89], [1.51, 5.08, 9.56], [5.61, 2.05, 9.56], [2.12, 1.44, 11.43], [5.0, 5.68, 11.43], [0.0, 3.56, 11.81], [0.0, 0.0, 12.75], [3.56, 3.56, 12.75], [3.56, 0.0, 13.69], [1.44, 5.0, 14.07], [5.68, 2.12, 14.07], [2.12, 1.44, 16.06], [5.0, 5.68, 16.06], [0.0, 3.56, 16.45], [0.0, 0.0, 17.38], [3.56, 3.56, 17.38], [3.56, 0.0, 18.32], [1.44, 5.0, 18.71], [5.68, 2.12, 18.71], [2.12, 1.44, 20.69], [5.0, 5.68, 20.69], [0.0, 3.56, 21.08], [0.0, 0.0, 22.02], [3.56, 3.56, 22.02], [3.56, 0.0, 22.95], [1.44, 5.0, 23.34], [5.69, 2.12, 23.34], [2.11, 1.45, 25.3], [4.99, 5.64, 25.29], [0.01, 3.56, 25.72], [0.06, 6.99, 26.57], [3.58, 3.53, 26.67], [3.55, 7.09, 27.49], [1.42, 4.99, 27.99], [5.74, 1.99, 27.88], [4.01, 2.76, 45.82], [2.98, 6.32, 45.86], [4.71, 4.9, 47.04], [2.28, 1.36, 47.03], [1.49, 2.59, 44.96], [5.51, 6.14, 44.98], [0.99, 5.11, 44.8], [6.02, 1.54, 44.8], [4.69, 2.61, 42.9], [2.3, 6.17, 42.88], [4.68, 5.19, 42.7], [2.31, 1.63, 42.69], [1.13, 2.68, 40.64], [5.84, 6.24, 40.63], [1.13, 5.27, 40.63], [5.84, 1.71, 40.64], [4.69, 2.68, 38.52], [2.28, 6.24, 38.52], [4.7, 5.27, 38.52], [2.28, 1.71, 38.52], [1.13, 2.68, 36.4], [5.84, 6.24, 36.4], [1.13, 5.27, 36.4], [5.84, 1.71, 36.4], [4.69, 2.69, 34.29], [2.3, 6.25, 34.3], [4.71, 5.28, 34.28], [2.28, 1.71, 34.28], [1.08, 2.65, 32.19], [5.87, 6.3, 32.18], [1.13, 5.24, 32.22], [5.78, 1.75, 32.15], [4.57, 2.7, 30.0], [2.31, 6.13, 30.11], [4.81, 5.34, 30.01], [2.18, 1.62, 30.02]], "largest_force_eV_per_A": 0.019}, "notes_on_the_results": {"warnings": ["Alone, the slab of CuI has rearranged, moving an atom of Cu by 1.3 Å. Its bare levels are that slab's, and the work is measured against it."]}, "run_times": ["structure search with the learned potential PET-MAD and D3 (76 atoms): 193 s on 16 vCPUs (AMD EPYC).", "r²SCAN+rVV10 potentials and edges of a bulk crystal in our DFT code, 2 runs (4 to 8 atoms): 6 s each on 16 vCPUs (AMD EPYC).", "HSE06 band edges of a bulk crystal in our DFT code, 2 runs (4 to 8 atoms): 8 to 19 s each on 16 vCPUs (AMD EPYC).", "r²SCAN+rVV10 relaxation of a slab in our DFT code, 3 runs (36 to 76 atoms): 21 to 114 s each on 16 vCPUs (AMD EPYC, Intel Xeon).", "r²SCAN+rVV10 single point of a slab in our DFT code, 3 runs (36 to 76 atoms): 28 to 259 s each on 16 vCPUs (AMD EPYC, Intel Xeon)."]}